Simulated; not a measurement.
{"series": "Pairs of Zn on a site of Si with a defect on a site of Si in silicon, at the charge 0", "what_changes": "the partner", "about": "These values are gathered from the members' own records, and the series may have further members that aren't given here. A pair of members is compared in the methods that have both. The methods disagree on it if two put it in opposite orders, each by more than any stated margin, and it's otherwise too close to tell if one is within that margin. Signs are counted likewise. A percentage is null where the mean size is within the margin. Agreement between methods doesn't show that they're right.", "quantities": [{"quantity": "the relaxation volume, in Å³", "methods_and_checks": ["Plane-wave PAW DFT, from supercells' stresses, with each method on its own lattice. Against measurements, and as a share of their mean size, HSE06 missed the volumes of 12 dopants in Si, Ge, GaAs and diamond by 20% on average, the pressure shifts of 16 levels in Si, Ge, GaAs and InP by 19%, and the traceless dipoles of 6 defects in Si and diamond by 26%, with every clear sign right. Most of those levels' shifts are largely the band's own. No other host was checked, and so no oxide or nitride."], "members": [{"member": "Al on a site of Si", "HSE06": 9.5, "DD-r²SCAN": 8.1, "r²SCAN": 7.4}, {"member": "As on a site of Si", "HSE06": 4.9, "DD-r²SCAN": 3.9, "r²SCAN": 3.7}, {"member": "B on a site of Si", "HSE06": -7.2, "DD-r²SCAN": -8.1, "r²SCAN": -9.4}, {"member": "Bi on a site of Si", "HSE06": 17.1, "DD-r²SCAN": 16.5, "r²SCAN": 16.4}, {"member": "C on a site of Si", "HSE06": -20.4, "DD-r²SCAN": -21.1, "r²SCAN": -21.6}, {"member": "Ga on a site of Si", "HSE06": 9.0, "DD-r²SCAN": 7.4, "r²SCAN": 6.7}, {"member": "In on a site of Si", "HSE06": 14.4, "DD-r²SCAN": 13.2, "r²SCAN": 12.8}, {"member": "N on a site of Si", "HSE06": -22.1, "DD-r²SCAN": -22.1, "r²SCAN": -21.7}, {"member": "Pt on a site of Si", "HSE06": -1.9, "DD-r²SCAN": -2.0, "r²SCAN": -1.7}, {"member": "S on a site of Si", "HSE06": 1.1, "DD-r²SCAN": 0.4, "r²SCAN": 0.2}, {"member": "Sb on a site of Si", "HSE06": 13.9, "DD-r²SCAN": 13.1, "r²SCAN": 12.9}, {"member": "Se on a site of Si", "HSE06": 6.5, "DD-r²SCAN": 5.8, "r²SCAN": 5.8}, {"member": "Sn on a site of Si", "HSE06": 13.0, "DD-r²SCAN": 12.2, "r²SCAN": 12.1}, {"member": "Te on a site of Si", "HSE06": 14.2, "DD-r²SCAN": 13.7, "r²SCAN": 13.7}, {"member": "Zn on a site of Si", "HSE06": 6.9, "DD-r²SCAN": 5.2, "r²SCAN": 4.7}, {"member": "a vacancy of Si", "HSE06": -23.6, "DD-r²SCAN": -23.9, "r²SCAN": -24.0}], "agreement": {"margin": 0.7, "all methods": {"on_each_member's_sign": {"agree": 15, "disagree": 0, "too_close_to_tell": 1}, "on_each_pair's_order": {"agree": 113, "disagree": 0, "too_close_to_tell": 7}}, "DD-r²SCAN against HSE06": {"on_each_member's_sign": {"agree": 15, "disagree": 0, "too_close_to_tell": 1}, "on_each_pair's_order": {"agree": 115, "disagree": 0, "too_close_to_tell": 5}, "mean_difference": -0.813, "mean_absolute_difference_as_percent_of_the_mean_size": 7.0, "mean_absolute_difference_in_changes_between_members_as_percent_of_their_mean_size": 3.7}, "r²SCAN against HSE06": {"on_each_member's_sign": {"agree": 15, "disagree": 0, "too_close_to_tell": 1}, "on_each_pair's_order": {"agree": 113, "disagree": 0, "too_close_to_tell": 7}, "mean_difference": -1.08, "mean_absolute_difference_as_percent_of_the_mean_size": 10.0, "mean_absolute_difference_in_changes_between_members_as_percent_of_their_mean_size": 6.4}}}]}